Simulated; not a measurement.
{"series": "Competing phases: rock-salt MO with 2 Ba for M in 16 formula units, with its cations in a quasi-random order, stress-free", "what_changes": "M", "about": "These values are gathered from the members' own records, and the series may have further members that aren't given here. A pair of members is compared in the methods that have both. The methods disagree on it if two put it in opposite orders, each by more than any stated margin, and it's otherwise too close to tell if one is within that margin. Signs are counted likewise. A percentage is null where the mean size is within the margin. Agreement between methods doesn't show that they're right.", "quantities": [{"quantity": "its energy over the compounds into which it could split, in meV per formula unit", "methods_and_checks": ["DFT in VASP at 0 K, in small ordered cells, from structures that the learned potential PET-MAD proposed. Each functional has its own relaxations, but for HSE06, which is on the r²SCAN+rVV10 structures. For such cells it has no check against measurements. A doped cell is one arrangement in one shape of cell, either of which can decide the sign of a change."], "members": [{"member": "Ca", "r²SCAN+rVV10": 121.6, "PBEsol": 109.7, "LDA": 120.5, "HSE06": 114.9}, {"member": "Mg", "note": "The rock-salt cell is partly rebuilt, since its framework has 4 bonds that the ideal phase lacks.", "r²SCAN+rVV10": 437.9, "PBEsol": 377.0, "LDA": 400.0, "HSE06": 416.0}, {"member": "Sr", "r²SCAN+rVV10": 26.4, "PBEsol": 23.1, "LDA": 25.3, "HSE06": 26.1}], "agreement": {"margin": 1.5, "all methods": {"on_each_member's_sign": {"agree": 3, "disagree": 0}, "on_each_pair's_order": {"agree": 3, "disagree": 0}}, "PBEsol against r²SCAN+rVV10": {"on_each_member's_sign": {"agree": 3, "disagree": 0}, "on_each_pair's_order": {"agree": 3, "disagree": 0}, "mean_difference": -25.4, "mean_absolute_difference_as_percent_of_the_mean_size": 13.0, "mean_absolute_difference_in_changes_between_members_as_percent_of_their_mean_size": 14.0}, "LDA against r²SCAN+rVV10": {"on_each_member's_sign": {"agree": 3, "disagree": 0}, "on_each_pair's_order": {"agree": 3, "disagree": 0}, "mean_difference": -13.4, "mean_absolute_difference_as_percent_of_the_mean_size": 6.8, "mean_absolute_difference_in_changes_between_members_as_percent_of_their_mean_size": 8.9}, "HSE06 against r²SCAN+rVV10": {"on_each_member's_sign": {"agree": 3, "disagree": 0}, "on_each_pair's_order": {"agree": 3, "disagree": 0}, "mean_difference": -9.63, "mean_absolute_difference_as_percent_of_the_mean_size": 4.9, "mean_absolute_difference_in_changes_between_members_as_percent_of_their_mean_size": 5.2}}}]}